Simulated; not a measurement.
{"formula": "Ra2PuN3", "space_group": "Cmcm", "property": "Bader charges", "method": {"name": "r²SCAN, with Bader's analysis of the density", "program": "our DFT code", "known_error": "In our tests on over 100 crystals, our DFT code's and VASP's mean charges of an element differed by 0.01 e in the median, and by about 0.3 e at most, in perchlorates, where our DFT code's match a calculation with all the electrons."}, "notes": ["A Bader charge is not an oxidation state: in a salt it's usually smaller, and in an alloy it also counts how the atoms share the space.", "Our own script averages the atoms' charges, and gives any maximum of the density on a bond between two like atoms of a non-metal or metalloid to those atoms.", "The values leave out spin–orbit coupling.", "The remaining notes are on the crystal's structure and ground state.", "Nearly all the compounds of Ra from which the hull is built are copies of like elements' compounds, so a missing competing phase is likelier than usual.", "A partly filled 5f shell has several states in r²SCAN, and a calculation can end in one that is up to 0.1 eV per atom above the lowest, with another gap and another ranking of the magnetic orders.", "r²SCAN puts the filled 5f levels of plutonium too high and the empty ones too low, so the real gap may be much wider than r²SCAN's.", "With spin–orbit coupling a gap in r²SCAN is usually too narrow, so it needn't be nearer the real one than the gap without.", "r²SCAN can choose the wrong magnetic order, or give one to a crystal that really has none."], "caution": "The crystal's structure or ground state is in some doubt; see the notes after the results.", "values": {"mean_charges_e": {"Ra": 1.43, "Pu": 1.68, "N": -1.51}, "mean_basin_volumes_Å3": {"Ra": 30.3, "Pu": 21.7, "N": 17.3}}, "structure": {"cell": {"a": 13.97, "b": 6.127, "c": 6.282}, "sites": [["Ra", "8g", 0.1504, 0.2252, 0.25], ["Pu", "4c", 0, 0.7518, 0.25], ["N", "4a", 0, 0, 0], ["N", "8g", 0.139, 0.7201, 0.25]], "relaxed_in": "r²SCAN", "starting_structure": "a guess, made by putting other elements into another crystal's structure, with its cell estimated from like compounds, by learned potentials and a fit to DFT's volumes"}, "ground_state": {"method": "r²SCAN", "program": "our DFT code", "energy_above_hull_meV_per_atom": 0, "magnetic_order": "antiferromagnetic"}, "notes_on_the_results": {"notes": ["The remaining notes are on the crystal's structure and ground state.", "The ground state's moments on plutonium are the spins alone, without the orbital moments that spin–orbit coupling brings. The real moments on plutonium, and their order, may be quite different, or they may vanish.", "The ground state's band edges weren't searched for again with spin–orbit coupling, so its gap with that may be too wide."]}, "run_times": {"this_property": ["Our DFT code, r²SCAN single point with Bader charges (24 atoms, 72 k-points, spin-polarised): 51 s on 16 vCPUs (Intel Xeon)."]}}